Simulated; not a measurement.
{"material": "amorphous La₆₁Si₃₉ oxynitride with 27% N", "family": "silicate, aluminate and oxynitride glasses", "design": {"Al": 0, "Mg": 0, "Sr": 0, "La": 61, "Y": 0, "Sc": 0, "Ta": 0, "Ti": 0, "nitrogen": 27}, "nominal_atomic_percent": {"La": 24.46, "Si": 15.64, "O": 43.72, "N": 16.17}, "method": "One small cell of this glass, which a learned potential quenched from the melt. r²SCAN in the DFT code relaxed the atoms without spin, in a cell whose volume the potential had set, and HSE06 was run on the result. A gap lies between a cell's highest filled and lowest empty levels at Γ, so tail and defect states count. The formation energy is from the elements' crystals and O₂ and N₂ molecules, with no correction. The quench is many orders of magnitude faster than any real melt's, and the glass has no hydrogen or pores, so a deposited film may be denser or lighter. This composition may crystallise, unmix or lose nitrogen when it is really melted.", "check_against_measurements": "None of these values has been checked against measurements.", "atoms_in_the_cell": {"La": 21, "N": 13, "O": 36, "Si": 12}, "shows_crystalline_order": false, "formation_energy_ev_per_atom": -2.884, "r2scan_gap_ev": 2.867, "hse06_gap_ev": 3.745, "relaxation": {"converged": true, "steps": 7, "energy_change_ev": -0.18, "largest_force_left_ev_per_angstrom": 0.047}, "structure_from_the_learned_potential": {"cubic_cell_side_angstrom": 10.783, "positions_angstrom": {"La": [[8.737, 10.658, 7.251], [4.588, 5.42, 10.46], [7.709, 7.388, 5.27], [10.308, 9.602, 3.879], [6.116, 10.611, 4.483], [5.782, 8.954, 0.818], [7.902, 6.702, 9.147], [2.26, 10.309, 9.763], [9.202, 10.538, 0.168], [7.995, 3.137, 9.474], [0.51, 5.543, 4.133], [2.203, 2.589, 5.841], [3.951, 7.214, 3.643], [0.838, 2.269, 2.309], [5.534, 4.534, 6.782], [5.334, 1.167, 8.19], [6.64, 4.983, 2.799], [4.755, 1.488, 1.183], [8.774, 3.315, 5.544], [0.504, 4.76, 8.502], [4.987, 8.366, 7.702]], "N": [[8.381, 3.004, 1.441], [1.961, 8.456, 2.845], [1.849, 2.182, 8.532], [1.808, 4.972, 6.251], [2.342, 5.05, 2.452], [4.549, 10.478, 10.139], [8.452, 5.75, 0.806], [0.561, 9.434, 6.178], [2.186, 4.402, 10.396], [0.979, 7.103, 7.839], [6.93, 0.445, 1.821], [10.189, 7.69, 2.267], [4.864, 3.842, 1.687]], "O": [[3.003, 9.89, 7.492], [2.309, 1.692, 0.382], [7.194, 2.643, 7.214], [6.353, 4.772, 9.152], [7.846, 0.681, 9.301], [10.162, 7.176, 5.47], [5.593, 8.393, 4.757], [9.234, 8.327, 7.631], [4.37, 2.452, 6.485], [4.084, 10.249, 2.575], [3.016, 10.02, 4.897], [3.709, 6.197, 7.863], [7.563, 7.385, 2.809], [0.057, 4.502, 1.232], [1.401, 6.789, 0.601], [0.315, 3.188, 4.418], [7.171, 4.976, 5.137], [0.697, 9.37, 0.537], [9.2, 4.811, 3.243], [6.57, 6.834, 7.152], [7.682, 1.963, 3.978], [4.995, 6.848, 1.667], [8.24, 8.394, 0.401], [4.26, 2.805, 9.763], [1.42, 0.269, 3.218], [8.316, 9.841, 4.988], [10.301, 2.676, 9.737], [6.285, 10.296, 6.875], [3.086, 2.595, 3.379], [9.586, 0.776, 2.392], [5.735, 7.569, 9.737], [10.714, 0.16, 9.034], [4.436, 4.898, 4.146], [2.793, 7.722, 5.967], [10.295, 1.956, 7.124], [9.098, 4.874, 8.186]], "Si": [[2.322, 6.422, 6.987], [1.563, 5.194, 0.96], [2.626, 9.979, 3.261], [0.207, 1.719, 8.607], [10.668, 7.972, 6.861], [2.234, 9.326, 6.179], [3.69, 4.055, 2.9], [9.22, 4.47, 1.619], [8.671, 7.279, 1.595], [8.076, 1.58, 2.408], [2.625, 2.796, 9.948], [0.891, 8.077, 1.524]]}}, "structure_relaxed_by_dft": {"cubic_cell_side_angstrom": 10.783, "positions_angstrom": {"La": [[8.691, 10.699, 7.232], [4.563, 5.416, 10.49], [7.736, 7.395, 5.267], [10.304, 9.592, 3.843], [6.12, 10.587, 4.423], [5.784, 8.955, 0.824], [7.881, 6.72, 9.143], [2.216, 10.236, 9.707], [9.189, 10.551, 0.136], [7.962, 3.151, 9.47], [0.498, 5.585, 4.12], [2.172, 2.643, 5.897], [3.925, 7.162, 3.66], [0.861, 2.255, 2.33], [5.535, 4.542, 6.786], [5.253, 1.129, 8.169], [6.622, 4.998, 2.784], [4.711, 1.479, 1.165], [8.777, 3.357, 5.559], [0.479, 4.838, 8.586], [4.974, 8.381, 7.755]], "N": [[8.393, 2.997, 1.445], [1.95, 8.438, 2.827], [1.818, 2.253, 8.498], [1.811, 5.03, 6.264], [2.381, 5.019, 2.494], [4.512, 10.382, 10.064], [8.491, 5.726, 0.778], [0.598, 9.441, 6.142], [2.168, 4.359, 10.434], [0.996, 7.168, 7.87], [6.933, 0.448, 1.838], [10.212, 7.626, 2.274], [4.89, 3.807, 1.684]], "O": [[3.055, 9.979, 7.426], [2.27, 1.625, 0.335], [7.17, 2.674, 7.205], [6.325, 4.784, 9.17], [7.79, 0.665, 9.279], [10.179, 7.179, 5.517], [5.634, 8.372, 4.662], [9.252, 8.389, 7.64], [4.325, 2.526, 6.542], [4.075, 10.238, 2.534], [3.072, 9.965, 4.849], [3.675, 6.225, 7.96], [7.58, 7.373, 2.764], [0.078, 4.498, 1.342], [1.438, 6.752, 0.604], [0.33, 3.222, 4.39], [7.161, 5.004, 5.159], [0.678, 9.322, 0.519], [9.145, 4.826, 3.279], [6.582, 6.893, 7.159], [7.755, 1.938, 3.992], [4.964, 6.847, 1.681], [8.276, 8.382, 0.384], [4.235, 2.771, 9.768], [1.434, 0.243, 3.22], [8.322, 9.829, 4.972], [10.253, 2.693, 9.714], [6.294, 10.292, 6.864], [3.14, 2.549, 3.385], [9.603, 0.762, 2.352], [5.76, 7.549, 9.78], [10.699, 0.201, 9.006], [4.474, 4.847, 4.159], [2.85, 7.735, 6.018], [10.265, 1.988, 7.112], [9.085, 4.883, 8.172]], "Si": [[2.33, 6.461, 7.031], [1.588, 5.16, 1.012], [2.637, 9.953, 3.238], [0.187, 1.761, 8.586], [10.686, 8.02, 6.881], [2.273, 9.344, 6.154], [3.727, 4.013, 2.914], [9.222, 4.466, 1.659], [8.697, 7.258, 1.573], [8.093, 1.577, 2.406], [2.599, 2.769, 9.945], [0.891, 8.045, 1.516]]}}, "run_times": ["a learned potential's quench at 7 K/ps in LAMMPS, 4 melts to a run, 4 runs (399 atoms): 2,393 to 2,686 s each on 4 vCPUs (Intel Xeon).", "a learned potential's quench of 6 small cells in LAMMPS (80 atoms): 328 s on 4 vCPUs (AMD EPYC).", "r²SCAN relaxation, 6 runs (80 to 82 atoms): 34 to 101 s each on 16 vCPUs (AMD EPYC).", "r²SCAN single point, 6 runs (80 to 82 atoms): 8 to 14 s each on 16 vCPUs (AMD EPYC, Intel Xeon).", "HSE06 single point, 6 runs (80 to 82 atoms): 15 to 30 s each on 16 vCPUs (AMD EPYC, Intel Xeon)."]}